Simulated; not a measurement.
{"material": "Fm-3m Ag(110) on Pnma NdScO₃(001)", "family": "metals on semiconductors and insulators", "design": {"substrate": "NdScO3", "film": "Ag", "fit": 1}, "method": "One abrupt interface between two stoichiometric slabs in vacuum, at 0 K, with the film strained to the substrate. Indices are on the axes of each space group's standard setting. Each crystal was relaxed beforehand in r²SCAN+rVV10 in VASP. The learned potential PET-MAD ranked its faces and endings, and with D3 chose the arrangement, and but for magnetic metals and some other magnets set the film's thinning and inner displacements and each slab's far face, which DFT holds as they are. r²SCAN+rVV10 in our DFT code (PAW, 480 eV, dipole correction) relaxed up to 6 Å on each side of the interface, and the same atoms of each slab alone, for up to three pairs of endings. The values are those of the pair with the highest work of separation less the cost of its two cuts, which is the potential's less what the bare slabs gain in DFT. Band edges are those of the unstrained bulk crystals in HSE06, plus any spin–orbit shift from r²SCAN in VASP, lined up by the atoms' potentials in each slab's middle, and followed to the interface along any field there.", "check_against_measurements": {"summary": "The barriers were compared with published measurements on 249 pairs, whatever face was measured and with a pair's two barriers related by its measured gap, and were 0.45 eV off for electrons and 0.53 for holes (root mean square), with the largest misses on wide gaps. Their differences between two substrates under one metal beat predicting none, though for electrons only narrowly without the gaps of over 5 eV, but those between two metals on one substrate didn't: they were 0.44 eV off against 0.38, though 70% of those measured at 0.2 eV or more had the right sign. The works were compared with those of 62 pairs, mostly from liquid drops on ceramics or glass and then raised by 28% (the median by which the solid metals' calculated surface energies exceed their liquids' measured surface tensions), and were 0.76 J/m² too high on average, most of all on nitrides, SiC and diamond, and their differences were worse than predicting none (1.04 against 0.54 J/m²). The dipole is unchecked. Where two metals' barriers were calculated to differ by 0.65 eV or more, the measured difference was typically a third of that, so a ranking of metals is the calculation's, and may not hold in real contacts. The 25 electron barriers that were calculated at 0.6 eV or less, with 1.5 eV or more for holes, were 0.5 eV too low on average. About a fifth of the library was added after this comparison: most of its magnets, ordered alloys and semimetals, every crystal of over 24 atoms, and those with Pr, Nd or a noble gas. Eleven electron barriers with those metals, seven of them Cr's, were then 0.77 eV off, or 0.43 without Cr on BN, which was 2.2 eV too low. Three more were stopped unfinished.", "properties": {"electron barrier": {"bar": "missed, with an error in a change of substrate of 0.63 eV, against a bar of 0.40 and 1.31 for predicting no change", "least_change_taken_as_resolved": "0.65 eV"}, "hole barrier": {"bar": "missed, with an error in a change of substrate of 0.80 eV, against a bar of 0.40 and 1.71 for predicting no change", "least_change_taken_as_resolved": "0.8 eV"}}, "failed": {"a barrier's change between two metals on one substrate": "an error of 0.44 eV, against a bar of 0.40 and 0.38 for predicting no change", "work of separation": "an error in a change of 1.04 J/m², against a bar of 0.45 and 0.54 for predicting no change"}}, "known_limit": "Against measurements of liquid metals on crystals with a gap, this method's works of separation did worse than predicting no change. They are those of ideal, clean faces, and can be many times the measured ones, above all on diamond, SiC and nitrides.", "warnings": ["The 4f electrons of Nd are held in the core, as for a trivalent atom, by pslibrary's PAW files with an added f projector that was set by agreement with VASP.", "In real NdScO₃, 4f levels can lie inside this gap, which may then be narrower by half an eV or more, and neither code has them.", "Nothing tests how far the two crystals would react in time, or whether this interface could be grown. Other faces, endings or oxygen contents can give very different values."], "substrate": {"formula": "NdScO3", "space_group": "Pnma", "lattice_lengths_A": [5.796, 8.004, 5.571], "face": "(001)", "cells_in_the_ending": 1, "outer_planes_before_relaxing": "O₂, O at 0.5 Å, Nd₂Sc₂ at 1.1 Å, O at 1.7 Å", "on_the_relaxed_bare_face": "each element's outermost atom lies at a depth of 0.0 Å for O, 0.5 Å for Nd and 0.8 Å for Sc", "hse06_gap_eV": 6.12, "r2scan_rvv10_gap_without_spin_orbit_coupling_eV": 4.91, "spin_orbit_coupling_included": true, "bare_ionisation_energy_eV": 6.48, "bare_electron_affinity_eV": 0.36}, "film": {"formula": "Ag", "space_group": "Fm-3m", "lattice_lengths_A": [4.083, 4.083, 4.083], "face": "(110)", "cells_in_the_ending": 1, "outer_planes_before_relaxing": "Ag, Ag at 1.4 Å, Ag at 2.9 Å", "note": "The lattice lengths are the unstrained crystal's, and the bare levels the strained film's.", "bare_work_function_eV": 4.22}, "fit": "4 cells of Ag(110) on 1 of NdScO₃(001), with [1-10] along [100], in 46.4 Å² and 102 atoms; the film is strained by +0.4% and −2.0% in the plane and +1.2% along its normal", "values": {"electron_barrier_eV": 3.42, "hole_barrier_eV": 2.7, "work_of_separation_J_per_m2": 0.99, "shortest_distance_across_A": 2.2, "interface_dipole_eV": 0.44}, "standard_errors": {}, "definitions": {"electron_barrier_eV": "The substrate's conduction edge less the Fermi level.", "hole_barrier_eV": "The Fermi level less the substrate's valence edge.", "work_of_separation_J_per_m2": "The energy to part the interface into two relaxed slabs, with the film still strained.", "shortest_distance_across_A": "The shortest distance between an atom of the substrate and one of the film.", "interface_dipole_eV": "How far joining raises the film's levels against the substrate's, from where a common vacuum level puts them."}, "search": ["the learned potential PET-MAD, with D3's dispersion, relaxed 32 placings, and has a work of separation of 1.10 J/m² for this one", "NdScO₃ ends, before relaxing and in one cell of its face, in O₂, O at 0.5 Å, Nd₂Sc₂ at 1.1 Å, O at 1.7 Å", "the potential has no spin, and was given La in place of Nd"], "other_endings": [], "bonding": "shortest distance across 2.20 Å (Ag–O, the film's atom first); contacts within 1.17 times their covalent radii and 0.7 Å of both atoms' shortest: Ag–O 4.3 per nm² at 2.20 Å, Ag–Sc 4.3 per nm² at 3.44 Å, Ag–Nd 10.8 per nm² at 3.68–3.97 Å", "structure": {"cell_A": [[5.796, 0.0, 0.0], [0.0, 8.004, 0.0], [0.0, 0.0, 44.8]], "symbols": "O O O Nd Sc Sc Nd O O O O O O Nd Sc Sc Nd O O O O O O Nd Sc Sc Nd O O O O O O Nd Sc Sc Nd O O O O O O Nd Sc Sc Nd O O O O O O Nd Sc Sc Nd O O O O O O Nd Sc Sc Nd O O O Ag Ag Ag Ag Ag Ag Ag Ag Ag Ag Ag Ag Ag Ag Ag Ag Ag Ag Ag Ag Ag Ag Ag Ag Ag Ag Ag Ag Ag Ag Ag Ag", "substrate_atoms": 70, "positions_from_the_learned_potential_A": [[2.08, 3.92, 7.04], [2.08, 0.08, 7.04], [5.54, 6.01, 7.3], [3.11, 2.01, 7.87], [0.27, 7.93, 7.91], [0.27, 4.08, 7.91], [3.14, 6.01, 7.64], [5.61, 2.0, 8.01], [4.16, 4.34, 9.06], [4.16, 7.66, 9.07], [1.11, 4.31, 9.68], [1.11, 7.69, 9.68], [2.68, 2.0, 10.15], [5.52, 6.0, 10.66], [2.92, 7.99, 10.72], [2.92, 4.02, 10.72], [0.26, 2.0, 10.74], [3.1, 6.0, 11.28], [4.63, 3.56, 11.87], [4.63, 0.44, 11.87], [1.74, 3.54, 12.44], [1.74, 0.46, 12.44], [0.23, 6.0, 12.94], [3.23, 2.0, 13.46], [0.0, 0.0, 13.54], [0.0, 4.0, 13.54], [2.57, 6.0, 13.63], [5.56, 2.0, 14.15], [4.05, 4.46, 14.64], [4.05, 7.55, 14.64], [1.15, 4.46, 15.23], [1.15, 7.55, 15.23], [2.67, 2.0, 15.72], [5.47, 6.0, 16.24], [2.9, 0.0, 16.33], [2.9, 4.0, 16.33], [0.33, 2.0, 16.41], [3.13, 6.0, 16.93], [4.64, 3.54, 17.43], [4.64, 0.46, 17.43], [1.74, 3.54, 18.01], [1.74, 0.46, 18.01], [0.23, 6.0, 18.51], [3.23, 2.0, 19.03], [0.0, 0.0, 19.11], [0.0, 4.0, 19.11], [2.57, 6.0, 19.2], [5.56, 2.0, 19.72], [4.05, 4.46, 20.21], [4.05, 7.55, 20.21], [1.18, 4.41, 20.79], [1.18, 7.59, 20.79], [2.72, 2.0, 21.39], [5.51, 6.0, 21.87], [2.89, 0.01, 21.94], [2.89, 3.99, 21.95], [0.3, 2.0, 22.03], [3.05, 6.0, 22.5], [4.75, 3.78, 22.88], [4.75, 0.22, 22.88], [1.74, 3.59, 23.69], [1.74, 0.41, 23.7], [0.25, 6.0, 24.38], [2.96, 2.0, 25.09], [5.64, 0.03, 24.65], [5.64, 3.97, 24.65], [2.64, 6.0, 24.79], [5.49, 2.0, 25.0], [3.84, 4.19, 25.58], [3.84, 7.82, 25.58], [2.83, 6.02, 37.76], [1.38, 0.01, 36.41], [2.83, 6.02, 34.91], [1.38, 0.02, 33.47], [2.83, 6.02, 32.01], [1.38, 0.04, 30.57], [2.81, 6.02, 29.11], [1.36, 7.99, 27.68], [2.83, 2.02, 37.76], [1.38, 4.02, 36.41], [2.83, 2.02, 34.91], [1.38, 4.02, 33.47], [2.83, 2.02, 32.01], [1.38, 4.0, 30.57], [2.82, 2.02, 29.0], [1.36, 4.05, 27.68], [5.73, 6.02, 37.76], [4.28, 0.01, 36.41], [5.73, 6.02, 34.91], [4.28, 0.02, 33.47], [5.72, 6.02, 32.02], [4.28, 0.04, 30.54], [5.75, 6.02, 29.12], [4.3, 7.96, 27.73], [5.73, 2.02, 37.76], [4.28, 4.02, 36.41], [5.73, 2.02, 34.91], [4.28, 4.02, 33.47], [5.72, 2.02, 32.01], [4.28, 4.0, 30.54], [5.73, 2.02, 29.04], [4.3, 4.08, 27.73]], "relaxed_positions_A": [[2.08, 3.92, 7.04], [2.08, 0.08, 7.04], [5.54, 6.01, 7.3], [3.11, 2.01, 7.87], [0.27, 7.93, 7.91], [0.27, 4.08, 7.91], [3.14, 6.01, 7.64], [5.61, 2.0, 8.01], [4.16, 4.34, 9.06], [4.16, 7.66, 9.07], [1.11, 4.31, 9.68], [1.11, 7.69, 9.68], [2.68, 2.0, 10.15], [5.52, 6.0, 10.66], [2.92, 7.99, 10.72], [2.92, 4.02, 10.72], [0.26, 2.0, 10.74], [3.1, 6.0, 11.28], [4.63, 3.56, 11.87], [4.63, 0.44, 11.87], [1.74, 3.54, 12.44], [1.74, 0.46, 12.44], [0.23, 6.0, 12.94], [3.23, 2.0, 13.46], [0.0, 0.0, 13.54], [0.0, 4.0, 13.54], [2.57, 6.0, 13.63], [5.56, 2.0, 14.15], [4.05, 4.46, 14.64], [4.05, 7.55, 14.64], [1.15, 4.46, 15.23], [1.15, 7.55, 15.23], [2.67, 2.0, 15.72], [5.47, 6.0, 16.24], [2.9, 0.0, 16.33], [2.9, 4.0, 16.33], [0.33, 2.0, 16.41], [3.13, 6.0, 16.93], [4.64, 3.54, 17.43], [4.64, 0.46, 17.43], [1.74, 3.54, 18.01], [1.74, 0.46, 18.01], [0.23, 6.0, 18.51], [3.23, 2.0, 19.03], [0.0, 0.0, 19.11], [0.0, 4.0, 19.11], [2.57, 6.0, 19.2], [5.56, 2.0, 19.72], [4.05, 4.46, 20.21], [4.05, 7.55, 20.21], [1.19, 4.46, 20.78], [1.19, 7.55, 20.78], [2.68, 2.0, 21.33], [5.46, 6.0, 21.79], [2.89, 0.01, 21.9], [2.89, 3.99, 21.9], [0.34, 2.0, 22.01], [3.1, 6.0, 22.49], [4.77, 3.76, 22.8], [4.77, 0.25, 22.8], [1.74, 3.55, 23.65], [1.74, 0.45, 23.65], [0.27, 6.0, 24.26], [3.03, 2.0, 24.98], [5.63, 0.03, 24.56], [5.63, 3.98, 24.56], [2.61, 6.0, 24.69], [5.41, 2.0, 24.91], [3.82, 4.23, 25.5], [3.82, 7.78, 25.5], [2.86, 6.02, 37.72], [1.41, 0.01, 36.36], [2.86, 6.02, 34.86], [1.41, 0.01, 33.42], [2.86, 6.02, 31.94], [1.41, 0.03, 30.5], [2.84, 6.02, 29.04], [1.41, 8.02, 27.62], [2.86, 2.01, 37.72], [1.41, 4.02, 36.36], [2.86, 2.01, 34.86], [1.41, 4.02, 33.42], [2.86, 2.01, 31.94], [1.41, 4.0, 30.5], [2.86, 2.01, 28.95], [1.41, 4.02, 27.62], [5.75, 6.02, 37.72], [4.31, 0.01, 36.36], [5.76, 6.02, 34.86], [4.3, 0.01, 33.42], [5.76, 6.02, 31.95], [4.31, 0.02, 30.47], [5.78, 6.02, 29.02], [4.33, 7.97, 27.64], [5.75, 2.01, 37.72], [4.31, 4.02, 36.36], [5.76, 2.01, 34.86], [4.3, 4.02, 33.42], [5.75, 2.01, 31.94], [4.31, 4.01, 30.47], [5.76, 2.01, 28.97], [4.33, 4.06, 27.64]], "largest_force_eV_per_A": 0.018}, "run_times": ["structure search with the learned potential PET-MAD and D3 (102 atoms): 239 s on 16 vCPUs (AMD EPYC).", "r²SCAN+rVV10 potentials and edges of a bulk crystal in our DFT code (20 atoms): 8 s on 16 vCPUs (AMD EPYC).", "HSE06 band edges of a bulk crystal in our DFT code (20 atoms): 75 s on 60 vCPUs (AMD EPYC).", "r²SCAN+rVV10 relaxation of a slab in our DFT code, 3 runs (32 to 102 atoms): 13 to 444 s each on 16 vCPUs (AMD EPYC, Intel Xeon).", "r²SCAN+rVV10 single point of a slab in our DFT code, 3 runs (32 to 102 atoms): 25 to 796 s each on 16 vCPUs (AMD EPYC, Intel Xeon)."]}